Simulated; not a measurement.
{"title": "Electromigration barriers: the divacancy in Al3Hf", "crystal": {"formula": "Al3Hf", "structure": "D022", "space group": "I4/mmm (139)", "r²SCAN conventional cell's edges in Å, and its angles": [3.922, 3.922, 8.856, 90.0, 90.0, 90.0]}, "method": "Plane-wave PAW DFT in our DFT code, in a periodic cell of 108 sites, at the perfect crystal's lattice at 0 K, with no spin–orbit coupling or zero-point energy. The learned potential PET-MAD proposed the starting structures, and gives none of the values. Structures and vibrations are r²SCAN's, without spin, with 0.25 eV of Gaussian smearing and k-points about 0.24 Å⁻¹ apart. Energies are single points on an interpolated mesh that is three times as fine, extrapolated from 0.15 eV of smearing to none, each with a search for lower electronic and magnetic states at 0.38 Å⁻¹. PBEsol and RPBE take those structures, scaled to their own volumes of the crystal. The smooth cutoff's middle is 360 eV in r²SCAN and 360 eV in the others. Each energy is corrected to zero pressure, by r²SCAN's stress and bulk modulus. The vibrations of form 2 and the saddle of hop 4 were run separately, in 7 minutes on an H100, and aren't among its listed runs.", "lab_check": "This method missed its lab check. The main method differed from the measured values of 12 energies of vacancies' formation and migration by 12% on average; 5 elements' activation energies of self-diffusion by 3% on average; 5 elements' diffusion coefficients at high temperatures by a factor of 6.9 on average (all too low); 7 tracers' activation energies in compounds by 27% on average (5 too high); and 4 tracers' diffusion coefficients in compounds by a factor of 110 on average (all too low). Those are in Al, Co, Cu, Mo, MoSi2, Ni2Si, Ni3Al, NiAl, TiAl and W, and we found no firm value for Ru, Rh or Ir. Only the compounds' tracers were outside our limits. Compounds were taken as exactly stoichiometric, though a slight excess of one element can move their energies by more than these misses.", "our_tests": "In r²SCAN, in five or six crystals of high symmetry, cells of over twice the size moved 24 single defects' formation energies by 2% on average (0.13 eV at most), and 10 vacancies' barriers by 2% (0.08 eV). One of those cells' 9 searches for an interstitial missed its lowest form, by 0.2 eV. Denser k-points moved such energies by under 1% on average, and prefactors by up to threefold. A second search, on another potential, repeated 20 of 20 defects' barriers, and VASP's single points differed on 13 by under 1% on average (0.04 eV at most). A search can still miss a lower form or route. ", "about": "As this defect travels it carries 1 Al atom the other way and 1 Hf atom the other way. A migration barrier is the highest saddle of the lowest route found on which the defect advances without end, over the lowest form that has the same atoms, which needn't lie on that route. How much it carries depends on its number too, so the activation energy adds its formation energy, with atoms taken from or given to the bulk. That is an effective energy at 300 °C, with the chemical potentials that the bulk's single defects set at the exact composition. Rates are from classical harmonic transition-state theory, with the forms in equilibrium with each other, and are poor for barriers under about 0.15 eV. All methods use r²SCAN's vibrations of all the free atoms, in which any mode under 1.0 THz counts as that, but for a saddle's unstable one. Diffusion is that of a walk on the listed hops. A hop with no prefactor of its own takes that of r²SCAN's limiting one, and a form with no vibrations of its own takes the entropy of r²SCAN's lowest. The walk's count of parallel paths can be threefold off. The temperatures stand for a working chip, an accelerated test and the hottest step in making its wiring, at zero pressure. The current's force isn't calculated here. Lengths are in Å, volumes in Å³, charges in e and moments in μB. Bader charges are rough, and are left out where the program found their basins unstable.", "search": {"about": "The potential tried hops of near atoms of either element into an empty site, and of two in a chain where one alone fell back. The defect had to stay within about 5 Å across, with at most three further misplaced atoms or empty sites. It sought no saddle over 7 eV. r²SCAN screened the likely hops by single points, and refined the lowest routes by climbing-image elastic bands.", "on the potential": {"forms": 185, "elastic bands": 439}, "in r²SCAN": {"single points": 18, "relaxations": 7, "elastic bands": 6}}, "effective formation energy of its lowest form, eV": {"r²SCAN": 3.94, "PBEsol": 3.86, "RPBE": 3.44, "spread": "0.50 eV, or 13% of their mean size"}, "binding energy of form 1 against its parts far apart (Al vacancy and Hf vacancy), in eV, positive if bound": {"r²SCAN": 0.4, "PBEsol": 0.35, "RPBE": 0.31}, "supercell": [[-11.7659, 0.0, 0.0], [0.0, 11.7659, 0.0], [5.883, -5.883, -13.2842]], "perfect crystal, in r²SCAN": {"Al": {"mean Bader charge": -0.24, "mean Bader volume": 17.03}, "Hf": {"mean Bader charge": 0.74, "mean Bader volume": 17.1}}, "forms, with energies over each method's lowest": [{"form": 1, "energy, eV": {"r²SCAN": 0.0, "PBEsol": 0.0, "RPBE": 0.0}, "in r²SCAN": {"parts": [{"part": "Al vacancy", "site's multiplicity and symmetry": "2, 4/mmm", "neighbours": {"Hf": "3 at 2.76", "Al": "4 at 2.95, 4 at 2.97"}, "neighbours in the perfect cell": {"Hf": "4 at 2.77", "Al": "8 at 2.96"}, "neighbours' mean Bader charges": {"Hf": 0.84, "Al": -0.28}}, {"part": "Hf vacancy", "neighbours": {"Al": "2 at 2.48, 1 at 2.54, 8 at 3.00"}, "neighbours in the perfect cell": {"Al": "4 at 2.77, 8 at 2.96"}, "neighbours' mean Bader charges": {"Al": -0.24}}], "the parts' distances from each other": [2.77], "structure": {"elements, in order": "Al80Hf26", "positions": [[-1.9518, 7.8413, -6.6271], [-3.8742, -1.9548, -6.6525], [-0.0095, 7.8403, -4.428], [1.9613, 7.8407, -6.6406], [0.0043, -1.9568, -6.6426], [-7.6209, 8.042, -4.4282], [-5.8889, 7.7962, -6.6522], [-7.8923, -1.9624, -6.6579], [-5.8838, 9.8057, -0.0577], [-3.8744, 9.811, -2.2038], [-5.8817, 0.0483, -2.1982], [-4.1201, -0.2232, -4.4279], [-1.9603, 0.0102, -6.6392], [-3.9188, 1.9605, -6.6406], [-1.9602, 9.8115, -0.0301], [0.0043, 9.8093, -2.2137], [-1.9603, 0.0102, -2.2169], [-0.0011, 0.001, -4.4282], [1.9564, 0.0071, -6.6386], [0.0003, 1.9597, -6.6323], [-9.8128, 9.8077, -0.0157], [-7.8922, 9.8036, -2.1984], [-9.8095, 0.0071, -2.2176], [-7.6812, -0.1626, -4.4281], [-5.8816, 0.0483, -6.6579], [-7.851, 1.9656, -6.6384], [-1.9638, 5.8857, -8.8302], [-0.001, 5.8796, -11.0751], [-1.9617, -3.9176, -11.0616], [-5.8859, 1.969, -0.0156], [-3.9188, 1.9606, -2.2156], [-5.8872, 3.9178, -2.2136], [-3.9181, 3.9316, -4.4284], [-1.9556, 3.9147, -6.6322], [-3.9192, 5.8739, -6.627], [1.9589, 5.8842, -8.8525], [3.9248, 5.8801, -11.0702], [1.9581, -3.9191, -11.0702], [-1.9622, 1.963, -0.0038], [0.0004, 1.9595, -2.2238], [-1.9557, 3.9148, -2.2239], [0.0119, 3.9099, -4.4277], [1.9623, 3.9217, -6.6322], [0.0073, 5.8776, -6.6322], [-5.8894, 5.882, -8.8265], [-3.9263, 5.8835, -11.0616], [-5.8846, -3.9155, -11.0561], [-9.8031, 1.9591, 0.0138], [-7.851, 1.9655, -2.2176], [-9.8036, 3.9216, -2.2238], [-7.8448, 3.923, -4.4279], [-5.8872, 3.9178, -6.6425], [-7.8542, 5.8822, -6.6392], [-1.9601, -1.9546, -8.8267], [-0.0025, -1.9585, -11.0702], [-1.9582, -0.0028, -11.0702], [-5.8894, 5.882, -0.0299], [-3.919, 5.8738, -2.2291], [-5.889, 7.7963, -2.2039], [1.9531, -1.9583, -8.8407], [3.9254, -1.9603, -11.0652], [1.9566, 0.0006, -11.0786], [-1.9637, 5.8857, -0.0253], [0.0072, 5.8777, -2.2239], [-1.9519, 7.8412, -2.2291], [-5.8838, -1.9602, -8.7982], [-3.9286, -1.9593, -11.0561], [-5.8839, -0.0033, -11.0653], [-9.8071, 5.8843, -0.0038], [-7.8543, 5.8823, -2.2169], [-9.8045, 7.8408, -2.2156], [-1.9622, 1.963, -8.8524], [-0.0016, 1.9675, -11.0843], [-1.9577, 3.9228, -11.0751], [1.9627, 1.9592, -8.8696], [3.9212, 1.9655, -11.0787], [1.9544, 3.9236, -11.0843], [-5.8859, 1.9689, -8.8407], [-3.9249, 1.9639, -11.0702], [-5.8855, 3.9245, -11.0702], [-3.9287, -3.9154, -8.8309], [-0.0057, -3.9244, -8.8572], [3.9205, -3.9185, -8.8509], [-3.9256, 0.0015, -8.851], [-1.9708, -1.9771, -4.4281], [0.0016, 0.0101, -8.8637], [1.9502, -1.9654, -4.4281], [3.9242, -0.0023, -8.8451], [-7.8417, -0.0023, -0.0109], [-5.8784, 1.9718, -4.428], [-3.9197, 3.9276, -8.8572], [-3.9256, 0.0016, -0.0051], [-2.009, 1.9184, -4.4281], [0.0022, 3.9197, -8.8575], [0.0016, 0.0101, 0.0075], [1.9993, 1.9227, -4.428], [3.9118, 3.9204, -8.8636], [-7.8542, 3.9204, 0.0075], [-5.8669, 5.8927, -4.4281], [-3.9196, 3.9276, 0.0011], [-1.9736, 5.8957, -4.4281], [0.0022, 3.9197, 0.0013], [2.0035, 5.9308, -4.4281], [-7.8455, 7.8475, -0.0052], [-3.9286, 7.8505, -0.0252], [-0.0058, 7.8417, 0.001]]}}}, {"form": 2, "energy, eV": {"r²SCAN": 0.18, "PBEsol": 0.09, "RPBE": 0.14}, "in r²SCAN": {"parts": ["Hf vacancy", "Hf vacancy", {"part": "Hf on Al's site", "site's multiplicity and symmetry": "2, 4/mmm"}], "the parts' distances from each other, from an antisite's lattice site": [3.92, 2.77, 2.77], "its vibrations' entropy over form 1's, with thermal expansion, in k": 0.4, "its share of these defects at 300 °C": 0.04}}, {"form": 3, "energy, eV": {"r²SCAN": 0.19, "PBEsol": 0.15, "RPBE": 0.13}, "in r²SCAN": {"parts": [{"part": "Al vacancy", "site's multiplicity and symmetry": "2, 4/mmm"}, "Hf vacancy"], "the parts' distances from each other": [4.43]}}, {"form": 4, "energy, eV": {"r²SCAN": 0.39, "PBEsol": 0.3, "RPBE": 0.35}, "in r²SCAN": {"parts": ["Hf vacancy", "Hf vacancy", {"part": "Hf on Al's site", "site's multiplicity and symmetry": "2, 4/mmm"}], "the parts' distances from each other, from an antisite's lattice site": [5.55, 2.77, 2.77]}}, {"form": 5, "energy, eV": {"r²SCAN": 0.41, "PBEsol": 0.29, "RPBE": 0.36}, "in r²SCAN": {"parts": [{"part": "Al vacancy", "site's multiplicity and symmetry": "4, -4m2"}, "Hf vacancy"], "the parts' distances from each other": [2.96]}}, {"form": 6, "energy, eV": {"r²SCAN": 1.79, "PBEsol": 1.56, "RPBE": 1.52}, "in r²SCAN": {"parts": ["Hf vacancy", "Hf vacancy", {"part": "Hf on Al's site", "site's multiplicity and symmetry": "4, -4m2"}], "the parts' distances from each other, from an antisite's lattice site": [5.22, 2.96, 2.96]}}], "hops, with energies likewise": [{"hop": 1, "from form": 1, "to form": 1, "moves": ["Al goes 3.48 Å along about ⟨010⟩, from Al's site to Al's site"], "saddle, eV": {"r²SCAN": 1.02, "PBEsol": 0.96, "RPBE": 0.92}}, {"hop": 2, "from form": 5, "to form": 1, "moves": ["Al goes 2.85 Å along about ⟨02-1⟩, from Al's site to Al's site"], "saddle, eV": {"r²SCAN": 1.07, "PBEsol": 0.93, "RPBE": 0.92}}, {"hop": 3, "from form": 1, "to form": 2, "moves": ["Hf goes 2.53 Å along about ⟨110⟩, from Hf's site to Al's site"], "saddle, eV": {"r²SCAN": 1.49, "PBEsol": 1.31, "RPBE": 1.28}, "r²SCAN Vineyard prefactor from form 1, THz": 8.2}, {"hop": 4, "from form": 1, "to form": 4, "moves": ["Hf goes 2.76 Å along about ⟨1-10⟩, from Hf's site to Al's site"], "saddle, eV": {"r²SCAN": 1.59, "PBEsol": 1.4, "RPBE": 1.38}, "r²SCAN Vineyard prefactor from form 1, THz": 12.0}, {"hop": 5, "from form": 5, "to form": 6, "moves": ["Hf goes 2.81 Å along about ⟨021⟩, from Hf's site to Al's site"], "saddle, eV": {"r²SCAN": 2.43, "PBEsol": 2.18, "RPBE": 2.15}, "r²SCAN Vineyard prefactor from form 1, THz": 65.0}], "directions": {"in the basal plane": {"the hops in one period of r²SCAN's route, each in some orientation and sense": [3, 3, 1], "limiting hop": {"r²SCAN": 3, "PBEsol": 3, "RPBE": 3}, "migration barrier, eV": {"r²SCAN": 1.49, "PBEsol": 1.31, "RPBE": 1.28, "spread": "0.20 eV, or 15% of their mean size"}, "activation energy, with its formation, eV": {"r²SCAN": 5.43, "PBEsol": 5.17, "RPBE": 4.72, "spread": "0.70 eV, or 14% of their mean size"}, "r²SCAN migration volume": -0.2, "rates": {"r²SCAN unstable mode, i THz": 2.4, "r²SCAN Vineyard prefactor from form 1, in the fixed cell, THz": 8.2, "prefactor with thermal expansion, as used, THz": 7.6, "log10 of the passages over one such saddle each way, per second, over the number of defects in the lowest form": {"100 °C": {"r²SCAN": -7.2, "PBEsol": -4.8, "RPBE": -4.5, "spread": 2.7}, "300 °C": {"r²SCAN": -0.2, "PBEsol": 1.4, "RPBE": 1.6, "spread": 1.8}, "400 °C": {"r²SCAN": 1.7, "PBEsol": 3.1, "RPBE": 3.3, "spread": 1.6}}}, "log10 of the defect's own diffusion coefficient at 300 °C, in cm²/s": {"r²SCAN": -15.5, "PBEsol": -14.0, "RPBE": -13.7}, "limiting saddle, in r²SCAN": {"moving atoms": [{"element": "Hf", "off the straight line": 0.11, "neighbours": {"Al": "4 at 2.77, 1 at 2.88, 1 at 2.96", "Hf": "1 at 3.15"}, "Bader charge": 0.62, "Bader volume": 21.9}], "structure": {"elements, in order": "Al80Hf26", "positions": [[-1.8895, 7.7737, -6.765], [-3.9352, -1.8961, -6.7941], [-0.0662, 7.9313, -4.4279], [1.9608, 7.8412, -6.6298], [0.0055, -1.9738, -6.6453], [-7.6528, 8.0219, -4.428], [-5.8661, 7.8228, -6.6162], [-7.8909, -1.9572, -6.654], [-5.8888, 9.8106, -0.0092], [-3.9353, 9.8699, -2.062], [-5.9034, 0.0778, -2.1907], [-4.0966, -0.2494, -4.4282], [-1.9841, 0.0085, -6.6271], [-3.9179, 1.9661, -6.6288], [-1.9645, 9.8048, 0.0385], [0.0054, 9.7922, -2.2108], [-1.9842, 0.0085, -2.2291], [-0.1366, -0.1387, -4.428], [1.9495, 0.0056, -6.6302], [-0.003, 1.9514, -6.6227], [-9.8089, 9.8073, -0.0253], [-7.8909, 9.8088, -2.2021], [-9.8164, 0.0055, -2.2259], [-7.6812, -0.1537, -4.4281], [-5.9034, 0.0777, -6.6655], [-7.8551, 1.9722, -6.6309], [-1.9566, 5.8737, -8.8763], [-0.0034, 5.876, -11.0736], [-1.9598, -3.9197, -11.0778], [-5.8912, 1.9721, -0.0124], [-3.9179, 1.9662, -2.2273], [-5.8859, 3.9263, -2.2248], [-3.9118, 3.9393, -4.428], [-1.9554, 3.9222, -6.6411], [-3.9105, 5.8899, -6.6092], [1.9612, 5.8833, -8.8492], [3.9267, 5.8814, -11.0643], [1.9605, -3.9166, -11.0683], [-1.959, 1.9647, -0.0186], [-0.003, 1.9514, -2.2333], [-1.9554, 3.9221, -2.215], [0.008, 3.9019, -4.428], [1.9667, 3.9178, -6.6261], [0.0309, 5.8537, -6.6454], [-5.8863, 5.8842, -8.8115], [-3.9284, 5.8772, -11.0705], [-5.8873, -3.921, -11.0646], [-9.8077, 1.9541, 0.0023], [-7.8552, 1.9722, -2.2252], [-9.7993, 3.9178, -2.23], [-7.8442, 3.9352, -4.428], [-5.8859, 3.9263, -6.6313], [-7.8487, 5.8906, -6.6226], [-1.9645, -1.9611, -8.8945], [-0.0024, -1.9558, -11.0747], [-1.9562, -0.0015, -11.076], [-5.8863, 5.8842, -0.0444], [-3.9104, 5.8899, -2.2469], [-5.8661, 7.8227, -2.2398], [1.9571, -1.9587, -8.8308], [3.9215, -1.9652, -11.0643], [1.9546, -0.0057, -11.0699], [-1.9566, 5.8737, 0.0203], [0.0309, 5.8537, -2.2107], [-1.8895, 7.7736, -2.0911], [-5.8889, -1.9554, -8.8469], [-3.9252, -1.9605, -11.0708], [-5.8864, -0.007, -11.0667], [-9.8048, 5.8833, -0.0067], [-7.8488, 5.8907, -2.2335], [-9.8052, 7.8412, -2.2263], [-1.959, 1.9647, -8.8376], [-0.0043, 1.9619, -11.0757], [-1.9615, 3.9178, -11.076], [1.9582, 1.9541, -8.8583], [3.9232, 1.9633, -11.0626], [1.9577, 3.9225, -11.0696], [-5.8912, 1.9721, -8.8437], [-3.9225, 1.9664, -11.072], [-5.8854, 3.9272, -11.0656], [-3.9316, -3.9249, -8.8508], [0.002, -3.9246, -8.8666], [3.9262, -3.9188, -8.844], [-3.9257, 0.013, -8.8608], [-2.8613, -2.8493, -4.428], [-0.0118, -0.004, -8.8428], [1.9748, -1.9576, -4.4281], [3.9211, 0.0013, -8.846], [-7.8448, 0.0013, -0.0102], [-5.8726, 1.9689, -4.4281], [-3.922, 3.9245, -8.8602], [-3.9257, 0.0131, 0.0047], [-2.0044, 1.9365, -4.4281], [0.0077, 3.9133, -8.8638], [-0.0118, -0.0039, -0.0133], [1.9697, 1.8989, -4.4281], [3.9142, 3.9257, -8.8555], [-7.8518, 3.9257, -0.0006], [-5.839, 5.9213, -4.4281], [-3.922, 3.9245, 0.004], [-1.9409, 5.9044, -4.4281], [0.0077, 3.9133, 0.0076], [1.9694, 5.9328, -4.4281], [-7.8398, 7.8471, -0.0121], [-3.9316, 7.841, -0.0054], [0.002, 7.8413, 0.0105]]}}}, "along c": {"the hops in one period of r²SCAN's route, each in some orientation and sense": [5, 5, 2, 2], "limiting hop": {"r²SCAN": 5, "PBEsol": 5, "RPBE": 5}, "migration barrier, eV": {"r²SCAN": 2.43, "PBEsol": 2.18, "RPBE": 2.15, "spread": "0.27 eV, or 12% of their mean size"}, "activation energy, with its formation, eV": {"r²SCAN": 6.37, "PBEsol": 6.04, "RPBE": 5.6, "spread": "0.77 eV, or 13% of their mean size"}, "r²SCAN migration volume": 1.4, "rates": {"r²SCAN unstable mode, i THz": 1.8, "r²SCAN Vineyard prefactor from form 1, in the fixed cell, THz": 65.0, "prefactor with thermal expansion, as used, THz": 95.0, "log10 of the passages over one such saddle each way, per second, over the number of defects in the lowest form": {"100 °C": {"r²SCAN": -18.8, "PBEsol": -15.5, "RPBE": -15.1, "spread": 3.7}, "300 °C": {"r²SCAN": -7.4, "PBEsol": -5.2, "RPBE": -5.0, "spread": 2.4}, "400 °C": {"r²SCAN": -4.2, "PBEsol": -2.4, "RPBE": -2.2, "spread": 2.0}}}, "log10 of the defect's own diffusion coefficient at 300 °C, in cm²/s": {"r²SCAN": -22.1, "PBEsol": -20.0, "RPBE": -19.7}, "limiting saddle, in r²SCAN": {"moving atoms": [{"element": "Hf", "off the straight line": 0.28, "neighbours": {"Al": "2 at 2.70, 1 at 2.75, 1 at 2.79, 1 at 3.13, 1 at 3.18, 1 at 3.38", "Hf": "1 at 3.17"}, "Bader charge": 0.66, "Bader volume": 21.2}], "structure": {"elements, in order": "Al80Hf26", "positions": [[-4.0089, 7.7861, -4.3192], [-4.1164, -1.8951, -6.7177], [0.1032, 7.7529, -3.9811], [1.9657, 7.7989, -6.6196], [0.3272, -1.8367, -6.8165], [-7.8694, 7.8459, -4.4556], [-5.9882, 7.8278, -6.6217], [-7.8788, -1.944, -6.6846], [-5.8907, 9.8152, -0.0028], [-3.9814, 9.803, -2.2282], [-5.8839, 0.0132, -2.2242], [-3.7693, -0.151, -4.4526], [-1.9636, -0.0015, -6.6736], [-3.9167, 1.951, -6.6474], [-1.9637, 9.8082, -0.0461], [0.0503, 9.835, -2.2025], [-1.9659, 0.056, -2.2147], [-0.1708, -0.1607, -4.4775], [2.0283, 0.0973, -6.6827], [-0.0183, 1.9555, -6.6627], [-9.8031, 9.8105, 0.0295], [-7.8501, 9.8202, -2.2229], [-9.8083, 0.0134, -2.2185], [-7.8515, -0.0045, -4.4256], [-5.9254, 0.0395, -6.6605], [-7.8366, 2.0087, -6.6544], [-2.121, 6.1052, -8.7924], [0.0059, 5.8902, -11.0615], [-1.9045, -3.904, -11.0452], [-5.8745, 1.9562, 0.0217], [-3.9382, 1.9586, -2.2258], [-5.8921, 3.891, -2.2195], [-3.9371, 3.9065, -4.4705], [-1.9682, 3.9513, -6.6341], [-3.9022, 5.9134, -6.5785], [1.9528, 5.8926, -8.8307], [3.9154, 5.8781, -11.0815], [1.967, -3.9193, -11.0878], [-1.9692, 1.9648, -0.0077], [0.0063, 1.9598, -2.2215], [-1.9746, 3.8979, -2.2142], [-0.0043, 3.9168, -4.4836], [1.9196, 3.9432, -6.6592], [-0.1055, 6.0115, -6.6068], [-5.7055, 6.0767, -8.8362], [-3.9285, 5.8494, -11.077], [-5.9365, -3.9317, -11.0924], [-9.8116, 1.954, 0.0682], [-7.8478, 1.9413, -2.2183], [-9.7898, 3.8864, -2.2107], [-7.8465, 3.8669, -4.4264], [-5.87, 3.9353, -6.6491], [-7.8546, 5.8449, -6.653], [-2.1394, -2.1802, -8.629], [-0.0108, -1.949, -11.0679], [-1.9572, 0.0137, -11.0758], [-5.8917, 5.8847, 0.0091], [-3.9535, 5.843, -2.2212], [-5.9228, 7.8294, -2.2238], [1.9907, -1.9287, -8.9892], [3.9292, -1.9472, -11.0938], [1.9657, 0.0218, -11.0846], [-1.9621, 5.8772, 0.0031], [0.0219, 5.7884, -2.1743], [-1.9956, 7.7913, -2.218], [-5.7642, -2.0947, -8.922], [-3.8991, -1.9186, -11.0624], [-5.8903, 0.0139, -11.0821], [-9.7979, 5.8854, 0.0449], [-7.8454, 5.8495, -2.2057], [-9.7204, 7.8278, -2.1733], [-1.9767, 1.9847, -8.8728], [-0.0039, 1.9846, -11.0703], [-1.9572, 3.9425, -11.0607], [1.9588, 1.992, -8.8724], [3.9241, 1.9811, -11.0839], [1.9555, 3.9342, -11.0729], [-5.8686, 1.9849, -8.8629], [-3.9247, 1.9828, -11.0822], [-5.8892, 3.9314, -11.0838], [0.0328, -3.8857, -8.8291], [3.9112, -3.926, -8.8714], [-5.8923, -1.962, -4.4581], [-3.9256, 0.0078, -8.8765], [-1.7959, -2.9172, -5.5532], [-0.0327, 0.0018, -8.891], [1.9354, -1.955, -4.4407], [3.9603, 0.004, -8.8854], [-7.8493, 0.0134, 0.0224], [-5.8571, 1.9169, -4.4289], [-3.9159, 3.9612, -8.8497], [-3.9197, -0.0131, -0.031], [-1.9614, 1.9698, -4.4342], [-0.0503, 3.9825, -8.8504], [-0.007, -0.004, -0.0162], [1.9158, 1.9208, -4.4347], [3.96, 3.9705, -8.8665], [-7.8473, 3.9062, 0.0255], [-5.9336, 5.85, -4.4361], [-3.9319, 3.9295, -0.0105], [-1.9722, 5.8914, -4.4119], [0.0102, 3.9148, 0.0131], [1.992, 5.8321, -4.411], [-7.8393, 7.851, -0.0036], [-3.9229, 7.854, -0.033], [-0.0098, 7.8504, -0.0398]]}}}}, "for reference, copper's vacancy, calculated alike": {"migration barrier, eV": {"r²SCAN": 0.81, "PBEsol": 0.82, "RPBE": 0.69}, "activation energy, with its formation, eV": {"r²SCAN": 1.96, "PBEsol": 2.07, "RPBE": 1.68}}, "run_times": ["r²SCAN relaxation of the crystal, and its stresses in each functional, in our DFT code (4 atoms): 100 s on 16 vCPUs (AMD EPYC).", "r²SCAN relaxation in our DFT code (108 atoms): 12 s on 16 vCPUs (AMD EPYC).", "r²SCAN single point, with a search for lower electronic states, in our DFT code (108 atoms): 334 s on 16 vCPUs (AMD EPYC).", "PBEsol single point, with a search for lower electronic states, in our DFT code (108 atoms): 207 s on 16 vCPUs (AMD EPYC).", "RPBE single point, with a search for lower electronic states, in our DFT code (108 atoms): 196 s on 16 vCPUs (AMD EPYC).", "r²SCAN vibrations in our DFT code, 5 runs (106 to 108 atoms): 12 to 501 s each on one H200.", "search for forms and paths on a learned potential (106 atoms): 3,263 s on 16 vCPUs (AMD EPYC).", "r²SCAN single points on proposed structures in our DFT code, 3 runs (106 atoms): 179 to 205 s each on 16 vCPUs (AMD EPYC).", "r²SCAN relaxation in our DFT code, 7 runs (106 atoms): 7 to 12 s each on one H200.", "r²SCAN climbing-image elastic band in our DFT code, 6 runs (106 atoms): 19 to 24 s each on one H200.", "r²SCAN single point, with a search for lower electronic states, in our DFT code, 11 runs (106 atoms): 17 to 30 s each on one H200.", "PBEsol single point, with a search for lower electronic states, in our DFT code, 11 runs (106 atoms): 12 to 21 s each on one H200.", "RPBE single point, with a search for lower electronic states, in our DFT code, 11 runs (106 atoms): 12 to 27 s each on one H200."]}